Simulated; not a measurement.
{"formula": "Rb2GdP2S7", "space_group": "C2", "property": "magnetic ground state among collinear orders", "method": {"name": "r²SCAN+rVV10", "program": "dft", "known_error": "On compounds whose moments are Gd's in our tests, it told rightly whether a magnet has a net moment or is an antiferromagnet in 74 of 88, and gave a net moment to 14 of the 68 antiferromagnets. Its competing phases and elements may have used any of our builds. Put on one zero, their energies agreed within 0.13 meV per atom in nine of ten, but about one magnetic run in fifty ended in another state."}, "notes": ["The moments are spins alone, and a site's is that within a sphere whose radius is about 0.4 of its atom's shortest bond.", "The gap in r²SCAN+rVV10 is typically 20 to 30% too narrow, by our tests."], "caution": "Some of these results are doubtful; see the notes after them.", "structure": {"cell": {"a": 22.568, "b": 6.746, "c": 8.714, "beta": 79.75}, "sites": [["Rb", "4c", 0.0273, 0, 0.237], ["Rb", "4c", 0.1945, -0.0212, 0.6331], ["Gd", "4c", 0.1579, 0.4789, 0.0439], ["P", "4c", 0.0306, 0.4981, 0.8853], ["P", "4c", 0.2026, 0.0204, 0.2172], ["S", "4c", 0.0222, 0.499, 0.2754], ["S", "4c", 0.0814, 0.2495, 0.8936], ["S", "4c", 0.0834, 0.7402, 0.8991], ["S", "4c", 0.1525, 0.7735, 0.2824], ["S", "4c", 0.1578, 0.2601, 0.324], ["S", "4c", 0.2144, 0.4909, 0.7246], ["S", "4c", 0.2168, 0.0829, 0.9823]], "relaxed_in": "r²SCAN+rVV10", "starting_structure": "a guess, made by putting other elements into another crystal's structure, and relaxing or resizing it with learned potentials"}, "values": {"magnetic_order": "ferromagnetic", "kind_of_order_is_decided_in_this_method": false, "net_moment_μB_per_formula_unit": 7.0, "magnetisation_T": 0.25, "site_moments_μB": {"Gd": 6.98}, "list_of_orders": [{"order": "spins opposed in half of the Gd–Gd pairs at 5.30 Å, none at 7.30 Å and all at 8.71 Å", "energy_meV_per_magnetic_atom": -0.1}, {"order": "spins opposed in half of the Gd–Gd pairs at 5.30 Å, none at 7.30 Å and none at 8.71 Å", "energy_meV_per_magnetic_atom": -0.1}, {"order": "spins opposed in all of the Gd–Gd pairs at 5.30 Å, none at 7.30 Å and none at 8.71 Å", "energy_meV_per_magnetic_atom": -0.1}, {"order": "spins opposed in half of the Gd–Gd pairs at 5.30 Å, all at 7.30 Å and all at 8.71 Å", "energy_meV_per_magnetic_atom": -0.1}, {"order": "parallel spins", "energy_meV_per_magnetic_atom": 0}]}, "ground_state": {"method": "r²SCAN+rVV10", "program": "dft", "energy_above_hull_meV_per_atom": 5}, "notes_on_the_results": {"notes": ["By their coarse meshes of k-points, the list's energies can be several meV off.", "The lowest orders that were compared lie within 1 meV per magnetic atom of each other, so in this method the crystal would order only below about 10 K, if at all, unless other pairs of spins couple more strongly.", "The crystal's relaxation moved far from the starting structure.", "The magnetic order is undecided, since the lowest states are too close to rank with confidence. One of them has opposed spins and no net moment, and the values are for another.", "This is the lowest state found from 17 collinear starts. The list's distances and energies, per Gd, are from rougher runs with fewer k-points, on the structure relaxed from parallel spins. The differences below zero are too small for those runs to tell, and the lowest had no final run. The gap depends on the order: in r²SCAN+rVV10 and on the same k-points, another state, with opposed spins and no net moment, has a gap that is 0.07 eV wider. The list leaves out further states, from −0.1 up."]}}